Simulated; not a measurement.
{"series": "The slip by 1/2[1 -1 0] on (1 1 0) in rock-salt HfN, by normal strain", "what_changes": "the normal strain", "about": "These values are gathered from the members' own records, and the series may have further members that aren't given here. A pair of members is compared in the methods that have both. The methods disagree on it if two put it in opposite orders, each by more than any stated margin, and it's otherwise too close to tell if one is within that margin. Signs are counted likewise. A percentage is null where the mean size is within the margin. Agreement between methods doesn't show that they're right.", "quantities": [{"quantity": "the highest energy on the straight path, in mJ/m²", "methods_and_checks": [{"for": ["−3% of normal strain", "+3% of normal strain"], "about": "r²SCAN relaxed a member in the DFT code, with plane waves and PAW, and any other functional is a single point on that structure, scaled to its own volume but for HSE06 and TASK. The strain lies along the normal, with the plane's lattice held. Every functional's energy is at r²SCAN's constant normal stress, and counts the work done against that, which is most of the strain's effect, so their agreement on it says little. The energy of slip hasn't been checked against measurements. The effect of strain or of carriers hasn't been checked against measurements."}, {"for": ["none"], "about": "r²SCAN relaxed a member in the DFT code, with plane waves and PAW, and any other functional is a single point on that structure, scaled to its own volume but for HSE06 and TASK. The energy of slip hasn't been checked against measurements."}], "members": [{"member": "−3% of normal strain", "r2SCAN": 2006.0, "PBEsol": 2132.0, "RPBE": 1794.0, "LDA": 2238.0}, {"member": "none", "r2SCAN": 1368.0, "PBEsol": 1465.0, "RPBE": 1153.0, "LDA": 1570.0}, {"member": "+3% of normal strain", "r2SCAN": 896.0, "PBEsol": 968.0, "RPBE": 688.0, "LDA": 1069.0}], "agreement": {"margin": 5.0, "all methods": {"on_each_member's_sign": {"agree": 3, "disagree": 0}, "on_each_pair's_order": {"agree": 3, "disagree": 0}}, "PBEsol against r2SCAN": {"on_each_member's_sign": {"agree": 3, "disagree": 0}, "on_each_pair's_order": {"agree": 3, "disagree": 0}, "mean_difference": 98.3, "mean_absolute_difference_as_percent_of_the_mean_size": 6.9, "mean_absolute_difference_in_changes_between_members_as_percent_of_their_mean_size": 4.9}, "RPBE against r2SCAN": {"on_each_member's_sign": {"agree": 3, "disagree": 0}, "on_each_pair's_order": {"agree": 3, "disagree": 0}, "mean_difference": -212.0, "mean_absolute_difference_as_percent_of_the_mean_size": 14.9, "mean_absolute_difference_in_changes_between_members_as_percent_of_their_mean_size": 0.6}, "LDA against r2SCAN": {"on_each_member's_sign": {"agree": 3, "disagree": 0}, "on_each_pair's_order": {"agree": 3, "disagree": 0}, "mean_difference": 202.0, "mean_absolute_difference_as_percent_of_the_mean_size": 14.2, "mean_absolute_difference_in_changes_between_members_as_percent_of_their_mean_size": 5.3}}}]}